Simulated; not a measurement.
{"formula": "Ba2TaAs3", "space_group": "Cmce", "property": "orbital make-up of the electronic states", "method": {"name": "r²SCAN+rVV10, with Löwdin's projections of the states", "program": "our DFT code", "known_error": "In our tests on 61 crystals, our DFT code and VASP agreed within 0.05 eV on a centre and 1 point on a share nine times in ten, but another choice of orbitals often changes a share by 10 to 60% of itself, and typically moves a centre by 0.1 eV, or by 0.3 for an early metal's d and 0.7 for a metal's p."}, "notes": ["Our DFT code projects the states on free atoms' orbitals, made orthogonal by Löwdin's method, and our own script averages over energy, so counts and shares are approximate.", "A shell's centre is the mean energy of the middle 80% of its filled states, over all its element's atoms, and its marks are the means around their 10% and 90% points. Its count includes its share of the bonds, so a formally empty shell has one too.", "Energies are from the valence-band top, and states are counted down to −17 eV. A shell may have gaps between its marks, so its centre is a mean and needn't be a level. Weight in a distant band can pull a mark far out, and the centre too.", "The shares of the highest filled and the lowest empty state are means over any states that are degenerate with them. Those within 0.3 eV can differ, since a flatter band nearby can outweigh that state.", "The rest of the states lies in shells that aren't named, such as most elements' outer s, or in no orbital, as between the atoms. Most metals' empty p shells aren't projected on, so their neighbours' counts and shares take in part of that weight.", "The empty d shell of Ba is projected on for the shares, and not for the counts.", "The d shell of Ba is wide enough to take in part of the neighbours' states, so its weight in the filled states can be too high.", "These states are calculated without spin–orbit coupling, which would split Ba 5p and Ta 5d."], "caution": "The crystal's structure or ground state is in some doubt; see the notes after the results.", "values": {"filled_shells": {"Ba 5p": {"electrons_per_atom": 6.0, "centre_eV": -13.44, "lower_mark_eV": -13.7, "upper_mark_eV": -12.8}, "Ta 5d": {"electrons_per_atom": 3.9, "centre_eV": null, "lower_mark_eV": null, "upper_mark_eV": -1.4}, "As 4s": {"electrons_per_atom": 1.7, "centre_eV": -10.08, "lower_mark_eV": -11.3, "upper_mark_eV": -8.9}, "As 4p": {"electrons_per_atom": 4.3, "centre_eV": -2.01, "lower_mark_eV": -3.6, "upper_mark_eV": -0.9}}, "shares_within_0.3_eV_of_the_valence_band_top_percent": {"As 4p": 80, "Ba 5d": 13, "Ta 5d": 5, "the rest": 2}, "shares_within_0.3_eV_of_the_conduction_band_bottom_percent": {"Ta 5d": 61, "Ba 5d": 17, "As 4p": 14, "As 4s": 1, "the rest": 7}, "shares_of_the_highest_filled_state_percent": {"As 4p": 84, "Ba 5d": 13, "Ta 5d": 1, "the rest": 2}, "shares_of_the_lowest_empty_state_percent": {"Ta 5d": 68, "Ba 5d": 16, "As 4p": 7, "As 4s": 1, "the rest": 8}}, "structure": {"cell": {"a": 7.089, "b": 13.721, "c": 15.904}, "sites": [["Ba", "8f", 0, 0.0478, 0.1572], ["Ba", "8f", 0, 0.1428, 0.5718], ["Ta", "8f", 0, 0.243, 0.8401], ["As", "8e", 0.25, 0.3225, 0.25], ["As", "8f", 0, 0.0829, 0.3659], ["As", "8f", 0, 0.1484, 0.9676]], "relaxed_in": "r²SCAN+rVV10", "starting_structure": "a guess, made by putting other elements into another crystal's structure, and relaxing or resizing it with learned potentials"}, "ground_state": {"method": "r²SCAN+rVV10", "program": "our DFT code", "energy_above_hull_meV_per_atom": 19, "magnetic_order": "none"}, "notes_on_the_results": {"notes": ["Part of Ta 5d lies far down, among the s bands, which pull its lower mark down to −6.8 eV, and can pull its centre too, which comes out at −2.48 eV, so neither is given as a value.", "The highest energy at which Ba 5p holds most of the states is −13.16 eV, and the next band begins 1.85 eV above that.", "The remaining notes are on the crystal's structure and ground state.", "The crystal lies 19 meV per atom above another structure of this formula, one built by analogy with a form of Ba₂TiAs₃, in space group Cmcm.", "In r²SCAN+rVV10, a gap as narrow as this crystal's is often half the real one, or less."]}, "run_times": {"this_property": ["Our DFT code, r²SCAN+rVV10 single point with density of states, 2 runs (24 atoms, 75 k-points, 324-point k-mesh for the density of states): 77 to 80 s each on 16 vCPUs (AMD EPYC).", "Of these, the runs added for the analysis of the shells (methods run: r²SCAN+rVV10) used 21 vCPU-minutes.", "Of these, the runs added for the analysis of the band edges (methods run: r²SCAN+rVV10) used 21 vCPU-minutes.", "A calculation may also rest on runs that weren't added for it."]}}